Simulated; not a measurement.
{"material": "Pm-3m YAg(111) on I-42m Cu₂CdSiTe₄(001)", "family": "metals on semiconductors and insulators", "design": {"substrate": "Cu2CdSiTe4", "film": "YAg", "fit": 1}, "method": "One abrupt interface between two stoichiometric slabs in vacuum, at 0 K, with the film strained to the substrate. Indices are on the axes of each space group's standard setting. Each crystal was relaxed beforehand in r²SCAN+rVV10 in VASP. The learned potential PET-MAD ranked its faces and endings, and with D3 chose the arrangement, and but for magnetic metals and some other magnets set the film's thinning and inner displacements and each slab's far face, which DFT holds as they are. r²SCAN+rVV10 in our DFT code (PAW, 480 eV, dipole correction) relaxed up to 6 Å on each side of the interface, and the same atoms of each slab alone, for up to three pairs of endings. The values are those of the pair with the highest work of separation less the cost of its two cuts, which is the potential's less what the bare slabs gain in DFT. Band edges are those of the unstrained bulk crystals in HSE06, plus any spin–orbit shift from r²SCAN in VASP, lined up by the atoms' potentials in each slab's middle, and followed to the interface along any field there.", "check_against_measurements": {"summary": "The barriers were compared with published measurements on 249 pairs, whatever face was measured and with a pair's two barriers related by its measured gap, and were 0.45 eV off for electrons and 0.53 for holes (root mean square), with the largest misses on wide gaps. Their differences between two substrates under one metal beat predicting none, though for electrons only narrowly without the gaps of over 5 eV, but those between two metals on one substrate didn't: they were 0.44 eV off against 0.38, though 70% of those measured at 0.2 eV or more had the right sign. The works were compared with those of 62 pairs, mostly from liquid drops on ceramics or glass and then raised by 28% (the median by which the solid metals' calculated surface energies exceed their liquids' measured surface tensions), and were 0.76 J/m² too high on average, most of all on nitrides, SiC and diamond, and their differences were worse than predicting none (1.04 against 0.54 J/m²). The dipole is unchecked. Where two metals' barriers were calculated to differ by 0.65 eV or more, the measured difference was typically a third of that, so a ranking of metals is the calculation's, and may not hold in real contacts. The 25 electron barriers that were calculated at 0.6 eV or less, with 1.5 eV or more for holes, were 0.5 eV too low on average. About a fifth of the library was added after this comparison: most of its magnets, ordered alloys and semimetals, every crystal of over 24 atoms, and those with Pr, Nd or a noble gas. Eleven electron barriers with those metals, seven of them Cr's, were then 0.77 eV off, or 0.43 without Cr on BN, which was 2.2 eV too low. Three more were stopped unfinished.", "properties": {"electron barrier": {"bar": "missed, with an error in a change of substrate of 0.63 eV, against a bar of 0.40 and 1.31 for predicting no change", "least_change_taken_as_resolved": "0.65 eV"}, "hole barrier": {"bar": "missed, with an error in a change of substrate of 0.80 eV, against a bar of 0.40 and 1.71 for predicting no change", "least_change_taken_as_resolved": "0.8 eV"}}, "failed": {"a barrier's change between two metals on one substrate": "an error of 0.44 eV, against a bar of 0.40 and 0.38 for predicting no change", "work of separation": "an error in a change of 1.04 J/m², against a bar of 0.45 and 0.54 for predicting no change"}}, "warnings": ["Nothing tests how far the two crystals would react in time, or whether this interface could be grown. Other faces, endings or oxygen contents can give very different values."], "caution": "Some of these results are doubtful; see the notes after them.", "substrate": {"formula": "Cu2CdSiTe4", "space_group": "I-42m", "lattice_lengths_A": [6.119, 6.119, 11.788], "face": "(001)", "cells_in_the_ending": 1, "outer_planes_before_relaxing": "Cu, Te₂ at 1.4 Å, CdSi at 2.9 Å (the cut goes through a plane of Cu₂, and leaves it partly filled, with Cu)", "on_the_relaxed_bare_face": "each element's outermost atom lies at a depth of 0.0 Å for Cu, 0.0 Å for Te, 1.6 Å for Cd and 1.7 Å for Si", "hse06_gap_eV": 1.14, "r2scan_rvv10_gap_without_spin_orbit_coupling_eV": 0.75, "spin_orbit_coupling_included": true, "bare_ionisation_energy_eV": 4.85, "bare_electron_affinity_eV": 3.71}, "film": {"formula": "YAg", "space_group": "Pm-3m", "lattice_lengths_A": [3.61, 3.61, 3.61], "face": "(111)", "cells_in_the_ending": 1, "outer_planes_before_relaxing": "Y, Ag at 1.0 Å, Y at 2.1 Å", "on_the_relaxed_bare_face": "each element's outermost atom lies at a depth of 0.0 Å for Y and 1.0 Å for Ag", "note": "The lattice lengths are the unstrained crystal's, and the bare levels the strained film's.", "bare_work_function_eV": 2.65}, "fit": "5 cells of YAg(111) on 3 of Cu₂CdSiTe₄(001), with [1-21] along [110], in 112.3 Å² and 156 atoms; the film is strained by +1.7% and −2.1% in the plane and +0.3% along its normal", "values": {"electron_barrier_eV": 0.91, "hole_barrier_eV": 0.23, "work_of_separation_J_per_m2": 2.43, "shortest_distance_across_A": 2.76, "interface_dipole_eV": -1.97}, "standard_errors": {"electron_barrier_eV": 0.2, "hole_barrier_eV": 0.2, "interface_dipole_eV": 0.2}, "definitions": {"electron_barrier_eV": "The substrate's conduction edge less the Fermi level.", "hole_barrier_eV": "The Fermi level less the substrate's valence edge.", "work_of_separation_J_per_m2": "The energy to part the interface into two relaxed slabs, with the film still strained.", "shortest_distance_across_A": "The shortest distance between an atom of the substrate and one of the film.", "interface_dipole_eV": "How far joining raises the film's levels against the substrate's, from where a common vacuum level puts them.", "standard_errors": "Rough allowances for tied endings, a field in a slab, charge in r²SCAN's bands or a semimetal's gap on the k-mesh. They aren't statistical, and leave out the method's own error."}, "search": ["the learned potential PET-MAD, with D3's dispersion, relaxed 32 placings of 2 pairs of endings, and has a work of separation of 2.45 J/m² for this one", "Cu₂CdSiTe₄ ends, before relaxing and in one cell of its face, in Cu, Te₂ at 1.4 Å, CdSi at 2.9 Å (the cut goes through a plane of Cu₂, and leaves it partly filled, with Cu)", "YAg ends, before relaxing and in one cell of its face, in Y, Ag at 1.0 Å, Y at 2.1 Å"], "other_endings": ["in the same DFT with YAg ending in Ag, Y at 1.0 Å, Ag at 2.1 Å, which ranks 1.02 J/m² behind: electron barrier 0.56 eV, hole barrier 0.58 eV, dipole −0.86 eV and work of separation 1.40 J/m², with a bare work function of 3.41 eV for YAg and Ag–Cu nearest across (its joined cell's furthest atom, of Cu, moved 1.86 Å; less sure, for a rearranged joined cell, a rearranged bare slab and the start of a reaction or of mixing)"], "bonding": "shortest distance across 2.76 Å (Ag–Cu, the film's atom first); contacts within 1.17 times their covalent radii and 0.7 Å of both atoms' shortest: Ag–Cu 2.7 per nm² at 2.76–2.87 Å, Y–Te 19.6 per nm² at 2.92–3.25 Å, Y–Cu 7.1 per nm² at 2.93–3.30 Å, Y–Si 1.8 per nm² at 2.93–2.94 Å, Ag–Te 3.6 per nm² at 2.99–3.23 Å", "structure": {"cell_A": [[6.119, 6.119, 0.0], [-12.239, 6.119, 0.0], [0.0, 0.0, 48.0]], "symbols": "Cu Te Te Cd Si Te Te Cu Cu Te Te Cd Si Te Te Cu Cu Te Te Cd Si Te Te Cu Cu Te Te Cd Si Te Te Cu Cu Te Te Cd Si Te Te Cu Cu Te Te Cd Si Te Te Cu Cu Te Te Cd Si Te Te Cu Cu Te Te Cd Si Te Te Cu Cu Te Te Cd Si Te Te Cu Cu Te Te Cd Si Te Te Cu Cu Te Te Cd Si Te Te Cu Cu Te Te Cd Si Te Te Cu Ag Y Ag Y Ag Y Ag Y Ag Y Ag Y Ag Y Ag Y Ag Y Ag Y Ag Y Ag Y Ag Y Ag Y Ag Y Ag Y Ag Y Ag Y Ag Y Ag Y Ag Y Ag Y Ag Y Ag Y Ag Y Ag Y Ag Y Ag Y Ag Y Ag Y", "substrate_atoms": 96, "positions_from_the_learned_potential_A": [[-9.18, 6.15, 7.15], [-4.92, 10.72, 7.16], [-1.18, 7.66, 7.16], [-3.07, 9.17, 8.7], [-6.12, 6.12, 8.79], [-7.55, 4.71, 10.36], [-4.7, 7.52, 10.36], [-0.0, 9.18, 11.71], [-9.18, 6.12, 11.71], [-1.65, 7.77, 13.07], [-4.46, 10.58, 13.07], [-6.12, 6.12, 14.66], [-3.06, 9.18, 14.66], [-4.46, 7.77, 16.25], [-7.77, 4.46, 16.25], [-9.18, 6.12, 17.61], [-0.0, 9.18, 17.61], [-4.71, 10.83, 18.96], [-1.4, 7.52, 18.96], [-3.06, 9.18, 20.55], [-6.12, 6.12, 20.55], [-7.52, 4.71, 22.14], [-4.71, 7.52, 22.14], [-0.0, 9.18, 23.5], [-9.18, 6.12, 23.5], [-1.66, 7.82, 24.91], [-4.41, 10.56, 24.91], [-6.89, 5.34, 25.97], [-2.54, 9.69, 26.55], [-2.95, 6.36, 28.02], [-5.45, 3.92, 28.76], [-3.26, 8.96, 28.7], [3.05, 6.15, 7.15], [1.2, 4.6, 7.16], [-7.3, 7.66, 7.16], [3.05, 3.06, 8.7], [-0.0, 0.0, 8.79], [4.69, 4.71, 10.36], [-10.82, 7.52, 10.36], [-6.12, 9.18, 11.71], [3.06, 6.12, 11.71], [-7.77, 7.77, 13.07], [1.65, 4.46, 13.07], [6.12, 6.12, 14.66], [3.06, 3.06, 14.66], [1.65, 1.65, 16.25], [4.46, 4.46, 16.25], [3.06, 6.12, 17.61], [-6.12, 9.18, 17.61], [1.4, 4.71, 18.96], [-7.52, 7.52, 18.96], [3.06, 3.06, 20.55], [6.12, 6.12, 20.55], [4.71, 4.71, 22.14], [-10.83, 7.52, 22.14], [-6.12, 9.18, 23.5], [3.06, 6.12, 23.5], [-7.83, 7.82, 24.89], [1.62, 4.48, 24.81], [-11.39, 6.93, 25.93], [2.7, 2.87, 26.53], [-8.35, 6.82, 28.77], [-5.87, 9.28, 28.0], [1.16, 2.09, 28.18], [-3.06, 6.15, 7.15], [-4.92, 4.6, 7.16], [-1.18, 1.54, 7.16], [-3.07, 3.06, 8.7], [-0.0, 6.12, 8.79], [-1.43, 4.71, 10.36], [1.42, 7.52, 10.36], [-0.0, 3.06, 11.71], [-3.06, 6.12, 11.71], [-1.65, 1.65, 13.07], [-4.46, 4.46, 13.07], [-0.0, 6.12, 14.66], [-3.06, 3.06, 14.66], [1.65, 7.77, 16.25], [-1.65, 4.46, 16.25], [-3.06, 6.12, 17.61], [-0.0, 3.06, 17.61], [-4.71, 4.71, 18.96], [-1.4, 1.4, 18.96], [-3.06, 3.06, 20.55], [-0.0, 6.12, 20.55], [-1.4, 4.71, 22.14], [1.4, 7.52, 22.14], [-0.0, 3.06, 23.5], [-3.06, 6.12, 23.5], [-1.63, 1.62, 24.81], [-4.41, 4.4, 24.89], [0.82, 6.95, 25.97], [-3.25, 2.68, 26.54], [-1.23, 0.64, 28.71], [0.62, 4.8, 28.71], [2.09, 7.29, 28.22], [-3.68, 8.56, 40.85], [-6.49, 9.42, 40.13], [-5.66, 6.57, 39.08], [-3.62, 8.62, 38.0], [-6.47, 9.44, 37.06], [-5.65, 6.59, 35.96], [-3.61, 8.63, 34.92], [-6.49, 9.45, 33.97], [-5.58, 6.66, 32.7], [-3.51, 8.71, 31.89], [-6.38, 9.46, 31.12], [-5.45, 6.8, 29.6], [4.89, 6.11, 40.85], [2.08, 6.97, 40.13], [2.9, 4.12, 39.08], [4.95, 6.17, 38.0], [2.1, 6.99, 37.06], [2.92, 4.14, 35.96], [4.96, 6.18, 34.92], [2.13, 7.01, 33.9], [3.04, 4.08, 32.47], [4.94, 6.32, 31.81], [2.18, 7.15, 30.89], [3.54, 3.87, 29.16], [-8.58, 7.33, 40.85], [0.85, 2.08, 40.13], [-10.56, 5.35, 39.08], [-8.51, 7.39, 38.0], [0.87, 2.1, 37.06], [-10.54, 5.36, 35.96], [-8.51, 7.4, 34.92], [0.9, 2.13, 33.89], [-10.66, 5.38, 32.73], [-8.5, 7.29, 31.82], [1.01, 2.18, 30.87], [-4.63, 11.45, 29.52], [-4.9, 3.66, 40.85], [-7.71, 4.52, 40.13], [-0.77, 7.79, 39.08], [-4.84, 3.72, 38.0], [-7.69, 4.55, 37.06], [-0.75, 7.81, 35.96], [-4.83, 3.73, 34.92], [-7.67, 4.57, 33.88], [-0.74, 7.69, 32.72], [-4.96, 3.75, 31.82], [-7.83, 4.41, 30.52], [-0.75, 7.59, 29.5], [-0.01, 4.88, 40.85], [-2.82, 5.75, 40.13], [-1.99, 2.9, 39.08], [0.05, 4.95, 38.0], [-2.8, 5.77, 37.06], [-1.98, 2.92, 35.96], [0.06, 4.95, 34.92], [-2.79, 5.75, 33.97], [-2.04, 3.04, 32.49], [0.21, 4.94, 31.81], [-2.77, 5.86, 31.12], [-2.29, 3.52, 29.18]], "relaxed_positions_A": [[-9.18, 6.15, 7.15], [-4.92, 10.72, 7.16], [-1.18, 7.66, 7.16], [-3.07, 9.17, 8.7], [-6.12, 6.12, 8.79], [-7.55, 4.71, 10.36], [-4.7, 7.52, 10.36], [0.0, 9.18, 11.71], [-9.18, 6.12, 11.71], [-1.65, 7.77, 13.07], [-4.46, 10.58, 13.07], [-6.12, 6.12, 14.66], [-3.06, 9.18, 14.66], [-4.46, 7.77, 16.25], [-7.77, 4.46, 16.25], [-9.18, 6.12, 17.61], [0.0, 9.18, 17.61], [-4.71, 10.83, 18.96], [-1.4, 7.52, 18.96], [-3.06, 9.18, 20.55], [-6.12, 6.12, 20.55], [-7.52, 4.71, 22.14], [-4.71, 7.52, 22.14], [0.0, 9.18, 23.5], [-9.18, 6.12, 23.5], [-1.67, 7.84, 24.9], [-4.39, 10.55, 24.9], [-6.87, 5.37, 25.97], [-2.51, 9.72, 26.57], [-2.96, 6.34, 28.0], [-5.47, 3.89, 28.79], [-3.27, 8.96, 28.7], [3.05, 6.15, 7.15], [1.2, 4.6, 7.16], [-7.3, 7.66, 7.16], [3.05, 3.06, 8.7], [-0.0, 0.0, 8.79], [4.69, 4.71, 10.36], [-10.82, 7.52, 10.36], [-6.12, 9.18, 11.71], [3.06, 6.12, 11.71], [-7.77, 7.77, 13.07], [1.65, 4.46, 13.07], [6.12, 6.12, 14.66], [3.06, 3.06, 14.66], [1.65, 1.65, 16.25], [4.46, 4.46, 16.25], [3.06, 6.12, 17.61], [-6.12, 9.18, 17.61], [1.4, 4.71, 18.96], [-7.52, 7.52, 18.96], [3.06, 3.06, 20.55], [6.12, 6.12, 20.55], [4.71, 4.71, 22.14], [-10.83, 7.52, 22.14], [-6.12, 9.18, 23.5], [3.06, 6.12, 23.5], [-7.84, 7.83, 24.89], [1.62, 4.48, 24.84], [-11.32, 6.93, 25.9], [2.74, 2.89, 26.55], [-8.38, 6.8, 28.8], [-5.88, 9.27, 27.99], [1.09, 2.11, 28.13], [-3.06, 6.15, 7.15], [-4.92, 4.6, 7.16], [-1.18, 1.54, 7.16], [-3.07, 3.06, 8.7], [-0.0, 6.12, 8.79], [-1.43, 4.71, 10.36], [1.42, 7.52, 10.36], [0.0, 3.06, 11.71], [-3.06, 6.12, 11.71], [-1.65, 1.65, 13.07], [-4.46, 4.46, 13.07], [0.0, 6.12, 14.66], [-3.06, 3.06, 14.66], [1.65, 7.77, 16.25], [-1.65, 4.46, 16.25], [-3.06, 6.12, 17.61], [0.0, 3.06, 17.61], [-4.71, 4.71, 18.96], [-1.4, 1.4, 18.96], [-3.06, 3.06, 20.55], [0.0, 6.12, 20.55], [-1.4, 4.71, 22.14], [1.4, 7.52, 22.14], [0.0, 3.06, 23.5], [-3.06, 6.12, 23.5], [-1.64, 1.62, 24.85], [-4.41, 4.39, 24.89], [0.81, 7.01, 25.94], [-3.23, 2.73, 26.56], [-1.3, 0.64, 28.77], [0.62, 4.75, 28.79], [2.14, 7.22, 28.17], [-3.69, 8.55, 40.87], [-6.5, 9.42, 40.16], [-5.67, 6.57, 39.1], [-3.63, 8.61, 38.02], [-6.48, 9.44, 37.08], [-5.66, 6.58, 35.98], [-3.62, 8.62, 34.94], [-6.51, 9.45, 33.98], [-5.57, 6.67, 32.73], [-3.52, 8.7, 31.9], [-6.4, 9.43, 31.18], [-5.45, 6.79, 29.61], [4.88, 6.11, 40.87], [2.07, 6.97, 40.16], [2.89, 4.12, 39.1], [4.94, 6.17, 38.02], [2.09, 6.99, 37.08], [2.91, 4.14, 35.98], [4.95, 6.18, 34.94], [2.12, 7.01, 33.93], [3.04, 4.07, 32.5], [4.94, 6.32, 31.86], [2.17, 7.13, 30.93], [3.56, 3.85, 29.2], [-8.58, 7.33, 40.87], [0.85, 2.07, 40.16], [-10.57, 5.34, 39.1], [-8.52, 7.39, 38.02], [0.87, 2.09, 37.08], [-10.55, 5.36, 35.98], [-8.51, 7.4, 34.94], [0.89, 2.12, 33.93], [-10.67, 5.34, 32.78], [-8.5, 7.27, 31.86], [1.01, 2.18, 30.92], [-4.65, 11.4, 29.55], [-4.91, 3.66, 40.87], [-7.72, 4.52, 40.16], [-0.78, 7.79, 39.1], [-4.85, 3.72, 38.02], [-7.7, 4.54, 37.08], [-0.76, 7.81, 35.98], [-4.84, 3.73, 34.94], [-7.68, 4.56, 33.93], [-0.76, 7.67, 32.76], [-4.98, 3.74, 31.85], [-7.83, 4.41, 30.54], [-0.8, 7.58, 29.53], [-0.02, 4.88, 40.87], [-2.83, 5.74, 40.16], [-2.0, 2.9, 39.1], [0.04, 4.94, 38.02], [-2.8, 5.77, 37.08], [-1.99, 2.91, 35.98], [0.05, 4.95, 34.94], [-2.8, 5.73, 33.98], [-2.06, 3.03, 32.51], [0.19, 4.93, 31.87], [-2.8, 5.84, 31.17], [-2.3, 3.54, 29.22]], "largest_force_eV_per_A": 0.055}, "notes_on_the_results": {"known_limit": "Against measurements of liquid metals on crystals with a gap, this method's works of separation did worse than predicting no change. They are those of ideal, clean faces, and can be many times the measured ones, above all on diamond, SiC and nitrides. Our DFT code often warns that a k-mesh, which is shifted off Γ, lacks the crystal's symmetry. For 107 bulk crystals with that warning, the HSE06 gaps were within 0.1 eV of VASP's. Its effect on the slabs is untested. ", "warnings": ["Cu₂CdSiTe₄'s bare levels, and so the dipole, are those of its partly filled plane, and may be far from a real surface's. So may the line-up, where the crystals hardly bond.", "The Fermi level has reached r²SCAN's own valence band, whose carriers hold it back, so the barriers are less sure. The edges are read just behind the relaxed atoms.", "The joined cell has rearranged, moving an atom of Te in Cu₂CdSiTe₄ by 3.4 Å, and another search could end elsewhere.", "The crystals have begun to react or mix, and the values include that. These atoms have lost at least half of their shortest bonds to their own crystal, and are bonded to the other: 2 Te of Cu₂CdSiTe₄ (from Cd to Y), 2 Si of Cu₂CdSiTe₄ (from Te to Y) and 2 Te of Cu₂CdSiTe₄ (from Si to Y).", "Alone, the slab of Cu₂CdSiTe₄ has rearranged, moving an atom of Cu by 1.3 Å. Its bare levels are that slab's, and the work is measured against it."]}, "run_times": ["structure search with the learned potential PET-MAD and D3 (156 atoms): 473 s on 16 vCPUs (AMD EPYC).", "r²SCAN+rVV10 potentials and edges of a bulk crystal in our DFT code (8 atoms): 8 s on 16 vCPUs (AMD EPYC).", "HSE06 band edges of a bulk crystal in our DFT code (8 atoms): 15 s on 16 vCPUs (AMD EPYC).", "r²SCAN+rVV10 relaxation of a slab in our DFT code, 5 runs (60 to 156 atoms): 89 to 693 s each on 16 vCPUs (AMD EPYC).", "r²SCAN+rVV10 single point of a slab in our DFT code, 2 runs (156 atoms): 330 to 348 s each on 60 vCPUs (Intel Xeon).", "r²SCAN+rVV10 single point of a slab in our DFT code, 3 runs (60 to 96 atoms): 116 to 304 s each on 16 vCPUs (AMD EPYC)."]}